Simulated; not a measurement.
{"material": "R-3m Bi(01-12) on P2/c ZnWO₄(010)", "family": "metals on semiconductors and insulators", "design": {"substrate": "ZnWO4", "film": "Bi", "fit": 1}, "method": "One abrupt interface between two stoichiometric slabs in vacuum, at 0 K, with the film strained to the substrate. Indices are on the axes of each space group's standard setting. Each crystal was relaxed beforehand in r²SCAN+rVV10 in VASP. The learned potential PET-MAD ranked its faces and endings, and with D3 chose the arrangement, and but for magnetic metals and some other magnets set the film's thinning and inner displacements and each slab's far face, which DFT holds as they are. r²SCAN+rVV10 in our DFT code (PAW, 480 eV, dipole correction) relaxed up to 6 Å on each side of the interface, and the same atoms of each slab alone, for up to three pairs of endings. The values are those of the pair with the highest work of separation less the cost of its two cuts, which is the potential's less what the bare slabs gain in DFT. Band edges are those of the unstrained bulk crystals in HSE06, plus any spin–orbit shift from r²SCAN in VASP, lined up by the atoms' potentials in each slab's middle, and followed to the interface along any field there.", "check_against_measurements": {"summary": "The barriers were compared with published measurements on 249 pairs, whatever face was measured and with a pair's two barriers related by its measured gap, and were 0.45 eV off for electrons and 0.53 for holes (root mean square), with the largest misses on wide gaps. Their differences between two substrates under one metal beat predicting none, though for electrons only narrowly without the gaps of over 5 eV, but those between two metals on one substrate didn't: they were 0.44 eV off against 0.38, though 70% of those measured at 0.2 eV or more had the right sign. The works were compared with those of 62 pairs, mostly from liquid drops on ceramics or glass and then raised by 28% (the median by which the solid metals' calculated surface energies exceed their liquids' measured surface tensions), and were 0.76 J/m² too high on average, most of all on nitrides, SiC and diamond, and their differences were worse than predicting none (1.04 against 0.54 J/m²). The dipole is unchecked. Where two metals' barriers were calculated to differ by 0.65 eV or more, the measured difference was typically a third of that, so a ranking of metals is the calculation's, and may not hold in real contacts. The 25 electron barriers that were calculated at 0.6 eV or less, with 1.5 eV or more for holes, were 0.5 eV too low on average. About a fifth of the library was added after this comparison: most of its magnets, ordered alloys and semimetals, every crystal of over 24 atoms, and those with Pr, Nd or a noble gas. Eleven electron barriers with those metals, seven of them Cr's, were then 0.77 eV off, or 0.43 without Cr on BN, which was 2.2 eV too low. Three more were stopped unfinished.", "properties": {"electron barrier": {"bar": "missed, with an error in a change of substrate of 0.63 eV, against a bar of 0.40 and 1.31 for predicting no change", "least_change_taken_as_resolved": "0.65 eV"}, "hole barrier": {"bar": "missed, with an error in a change of substrate of 0.80 eV, against a bar of 0.40 and 1.71 for predicting no change", "least_change_taken_as_resolved": "0.8 eV"}}, "failed": {"a barrier's change between two metals on one substrate": "an error of 0.44 eV, against a bar of 0.40 and 0.38 for predicting no change", "work of separation": "an error in a change of 1.04 J/m², against a bar of 0.45 and 0.54 for predicting no change"}}, "known_limit": "Against measurements of liquid metals on crystals with a gap, this method's works of separation did worse than predicting no change. They are those of ideal, clean faces, and can be many times the measured ones, above all on diamond, SiC and nitrides.", "warnings": ["So thin a slab of Bi(01-12) tends to pair its four planes into two bilayers, and then lacks the bulk's interior.", "Nothing tests how far the two crystals would react in time, or whether this interface could be grown. Other faces, endings or oxygen contents can give very different values."], "caution": "Some of these results are doubtful; see the notes after them.", "substrate": {"formula": "ZnWO4", "space_group": "P2/c", "lattice_lengths_A": [4.661, 5.689, 4.908], "face": "(010)", "cells_in_the_ending": 1, "outer_planes_before_relaxing": "O₂, Zn at 0.3 Å, W at 1.1 Å, O₂ at 1.6 Å", "on_the_relaxed_bare_face": "each element's outermost atom lies at a depth of 0.0 Å for O, 0.5 Å for Zn and 1.1 Å for W", "hse06_gap_eV": 4.35, "r2scan_rvv10_gap_without_spin_orbit_coupling_eV": 3.26, "spin_orbit_coupling_included": true, "bare_ionisation_energy_eV": 8.18, "bare_electron_affinity_eV": 3.83}, "film": {"formula": "Bi", "space_group": "R-3m", "lattice_lengths_A": [4.524, 4.524, 12.052], "face": "(01-12)", "cells_in_the_ending": 1, "outer_planes_before_relaxing": "Bi₂, Bi₂ at 3.4 Å", "note": "The lattice lengths are the unstrained crystal's, and the bare levels the strained film's.", "bare_work_function_eV": 4.07}, "fit": "1 cell of Bi(01-12) on 1 of ZnWO₄(010), with [2-1-10] along [100], in 22.9 Å² and 56 atoms; the film is strained by +3.3% and +2.2% in the plane and −1.0% along its normal", "values": {"electron_barrier_eV": 0.49, "hole_barrier_eV": 3.86, "work_of_separation_J_per_m2": 0.43, "shortest_distance_across_A": 3.3, "interface_dipole_eV": -0.25}, "standard_errors": {}, "definitions": {"electron_barrier_eV": "The substrate's conduction edge less the Fermi level.", "hole_barrier_eV": "The Fermi level less the substrate's valence edge.", "work_of_separation_J_per_m2": "The energy to part the interface into two relaxed slabs, with the film still strained.", "shortest_distance_across_A": "The shortest distance between an atom of the substrate and one of the film.", "interface_dipole_eV": "How far joining raises the film's levels against the substrate's, from where a common vacuum level puts them."}, "search": ["the learned potential PET-MAD, with D3's dispersion, relaxed 32 placings, and has a work of separation of 0.49 J/m² for this one", "ZnWO₄ ends, before relaxing and in one cell of its face, in O₂, Zn at 0.3 Å, W at 1.1 Å, O₂ at 1.6 Å", "Bi ends, before relaxing and in one cell of its face, in Bi₂, Bi₂ at 3.4 Å"], "other_endings": [], "bonding": "shortest distance across 3.30 Å (Bi–O, the film's atom first); contacts within 1.17 times their covalent radii and 0.7 Å of both atoms' shortest: none", "structure": {"cell_A": [[4.661, 0.0, 0.0], [0.041, 4.908, 0.0], [0.0, 0.0, 48.0]], "symbols": "O O Zn W O O O O W Zn O O O O Zn W O O O O W Zn O O O O Zn W O O O O W Zn O O O O Zn W O O O O W Zn O O Bi Bi Bi Bi Bi Bi Bi Bi", "substrate_atoms": 48, "positions_from_the_learned_potential_A": [[1.23, 4.59, 7.14], [3.48, 2.78, 7.14], [4.67, 1.24, 7.68], [2.36, 3.69, 8.19], [1.31, 2.19, 8.72], [3.36, 0.28, 8.72], [3.37, 2.75, 9.89], [1.35, 4.62, 9.89], [2.34, 1.23, 10.36], [4.69, 3.68, 11.11], [3.53, 0.47, 11.46], [1.15, 1.98, 11.46], [1.17, 4.43, 12.84], [3.55, 2.93, 12.84], [0.01, 1.23, 13.16], [2.36, 3.68, 13.95], [1.33, 2.14, 14.39], [3.35, 0.32, 14.39], [3.37, 2.77, 15.59], [1.35, 4.59, 15.59], [2.34, 1.23, 16.03], [4.69, 3.68, 16.82], [3.53, 0.48, 17.14], [1.15, 1.98, 17.14], [1.17, 4.43, 18.53], [3.55, 2.93, 18.53], [0.01, 1.23, 18.85], [2.36, 3.68, 19.64], [1.33, 2.14, 20.08], [3.35, 0.32, 20.08], [3.37, 2.77, 21.28], [1.35, 4.59, 21.28], [2.34, 1.23, 21.72], [4.69, 3.68, 22.51], [3.53, 0.48, 22.83], [1.15, 1.98, 22.83], [1.17, 4.43, 24.22], [3.55, 2.93, 24.22], [0.01, 1.23, 24.51], [2.36, 3.68, 25.31], [1.34, 2.15, 25.78], [3.35, 0.3, 25.78], [3.39, 2.73, 26.96], [1.33, 4.63, 26.96], [2.34, 1.23, 27.45], [4.69, 3.68, 28.01], [3.46, 0.35, 28.53], [1.21, 2.11, 28.53], [1.1, 4.21, 40.85], [3.44, 2.21, 40.86], [3.42, 1.8, 37.82], [1.13, 4.69, 37.81], [1.16, 4.67, 34.29], [3.5, 2.65, 34.3], [3.48, 2.2, 31.31], [1.15, 0.21, 31.29]], "relaxed_positions_A": [[1.23, 4.59, 7.14], [3.48, 2.78, 7.14], [4.67, 1.24, 7.68], [2.36, 3.69, 8.19], [1.31, 2.19, 8.72], [3.36, 0.28, 8.72], [3.37, 2.75, 9.89], [1.35, 4.62, 9.89], [2.34, 1.23, 10.36], [4.69, 3.68, 11.11], [3.53, 0.47, 11.46], [1.15, 1.98, 11.46], [1.17, 4.43, 12.84], [3.55, 2.93, 12.84], [0.01, 1.23, 13.16], [2.36, 3.68, 13.95], [1.33, 2.14, 14.39], [3.35, 0.32, 14.39], [3.37, 2.77, 15.59], [1.35, 4.59, 15.59], [2.34, 1.23, 16.03], [4.69, 3.68, 16.82], [3.53, 0.48, 17.14], [1.15, 1.98, 17.14], [1.17, 4.43, 18.53], [3.55, 2.93, 18.53], [0.01, 1.23, 18.85], [2.36, 3.68, 19.64], [1.33, 2.14, 20.08], [3.35, 0.32, 20.08], [3.37, 2.77, 21.28], [1.35, 4.59, 21.28], [2.34, 1.23, 21.72], [4.69, 3.68, 22.51], [3.53, 0.48, 22.83], [1.15, 1.98, 22.83], [1.17, 4.44, 24.22], [3.55, 2.93, 24.22], [0.01, 1.23, 24.55], [2.36, 3.69, 25.32], [1.34, 2.15, 25.78], [3.34, 0.31, 25.78], [3.39, 2.75, 26.97], [1.33, 4.63, 26.96], [2.34, 1.23, 27.45], [4.69, 3.69, 28.08], [3.46, 0.36, 28.53], [1.21, 2.1, 28.53], [1.11, 4.33, 40.78], [3.44, 2.33, 40.79], [3.42, 1.93, 37.75], [1.13, 4.81, 37.74], [1.16, 4.61, 34.24], [3.49, 2.59, 34.29], [3.48, 2.15, 31.3], [1.14, 0.16, 31.24]], "largest_force_eV_per_A": 0.053}, "notes_on_the_results": {"warnings": ["Bi has few states at its Fermi level, which its faces, strain or doping can therefore move, and it's calculated without spin–orbit coupling."]}, "run_times": ["structure search with the learned potential PET-MAD and D3 (56 atoms): 167 s on 16 vCPUs (AMD EPYC).", "r²SCAN+rVV10 potentials and edges of a bulk crystal in our DFT code (12 atoms): 11 s on 16 vCPUs (Intel Xeon).", "HSE06 band edges of a bulk crystal in our DFT code (12 atoms): 9 s on 16 vCPUs (AMD EPYC).", "r²SCAN+rVV10 relaxation of a slab in our DFT code, 3 runs (8 to 56 atoms): 31 to 92 s each on 16 vCPUs (AMD EPYC).", "r²SCAN+rVV10 single point of a slab in our DFT code, 3 runs (8 to 56 atoms): 13 to 232 s each on 16 vCPUs (AMD EPYC)."]}